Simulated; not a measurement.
{"material": "P6₃/mmc AlTi₄N₃(0001) on I4/mmm Ba₂ZrS₄(001)", "family": "metals on semiconductors and insulators", "design": {"substrate": "Ba2ZrS4", "film": "AlTi4N3", "fit": 1}, "method": "One abrupt interface between two stoichiometric slabs in vacuum, at 0 K, with the film strained to the substrate. Indices are on the axes of each space group's standard setting. Each crystal was relaxed beforehand in r²SCAN+rVV10 in VASP. The learned potential PET-MAD ranked its faces and endings, and with D3 chose the arrangement, and but for magnetic metals and some other magnets set the film's thinning and inner displacements and each slab's far face, which DFT holds as they are. r²SCAN+rVV10 in our DFT code (PAW, 480 eV, dipole correction) relaxed up to 6 Å on each side of the interface, and the same atoms of each slab alone, for up to three pairs of endings. The values are those of the pair with the highest work of separation less the cost of its two cuts, which is the potential's less what the bare slabs gain in DFT. Band edges are those of the unstrained bulk crystals in HSE06, plus any spin–orbit shift from r²SCAN in VASP, lined up by the atoms' potentials in each slab's middle, and followed to the interface along any field there.", "check_against_measurements": {"summary": "The barriers were compared with published measurements on 249 pairs, whatever face was measured and with a pair's two barriers related by its measured gap, and were 0.45 eV off for electrons and 0.53 for holes (root mean square), with the largest misses on wide gaps. Their differences between two substrates under one metal beat predicting none, though for electrons only narrowly without the gaps of over 5 eV, but those between two metals on one substrate didn't: they were 0.44 eV off against 0.38, though 70% of those measured at 0.2 eV or more had the right sign. The works were compared with those of 62 pairs, mostly from liquid drops on ceramics or glass and then raised by 28% (the median by which the solid metals' calculated surface energies exceed their liquids' measured surface tensions), and were 0.76 J/m² too high on average, most of all on nitrides, SiC and diamond, and their differences were worse than predicting none (1.04 against 0.54 J/m²). The dipole is unchecked. Where two metals' barriers were calculated to differ by 0.65 eV or more, the measured difference was typically a third of that, so a ranking of metals is the calculation's, and may not hold in real contacts. The 25 electron barriers that were calculated at 0.6 eV or less, with 1.5 eV or more for holes, were 0.5 eV too low on average. About a fifth of the library was added after this comparison: most of its magnets, ordered alloys and semimetals, every crystal of over 24 atoms, and those with Pr, Nd or a noble gas. Eleven electron barriers with those metals, seven of them Cr's, were then 0.77 eV off, or 0.43 without Cr on BN, which was 2.2 eV too low. Three more were stopped unfinished.", "properties": {"electron barrier": {"bar": "missed, with an error in a change of substrate of 0.63 eV, against a bar of 0.40 and 1.31 for predicting no change", "least_change_taken_as_resolved": "0.65 eV"}, "hole barrier": {"bar": "missed, with an error in a change of substrate of 0.80 eV, against a bar of 0.40 and 1.71 for predicting no change", "least_change_taken_as_resolved": "0.8 eV"}}, "failed": {"a barrier's change between two metals on one substrate": "an error of 0.44 eV, against a bar of 0.40 and 0.38 for predicting no change", "work of separation": "an error in a change of 1.04 J/m², against a bar of 0.45 and 0.54 for predicting no change"}}, "known_limit": "Against measurements of liquid metals on crystals with a gap, this method's works of separation did worse than predicting no change. They are those of ideal, clean faces, and can be many times the measured ones, above all on diamond, SiC and nitrides. Our DFT code often warns that a k-mesh, which is shifted off Γ, lacks the crystal's symmetry. For 107 bulk crystals with that warning, the HSE06 gaps were within 0.1 eV of VASP's. Its effect on the slabs is untested.", "warnings": ["Nothing tests how far the two crystals would react in time, or whether this interface could be grown. Other faces, endings or oxygen contents can give very different values."], "caution": "Some of these results are doubtful; see the notes after them.", "substrate": {"formula": "Ba2ZrS4", "space_group": "I4/mmm", "lattice_lengths_A": [4.958, 4.958, 15.764], "face": "(001)", "cells_in_the_ending": 1, "outer_planes_before_relaxing": "S, Ba at 0.3 Å, ZrS₂ at 2.6 Å", "on_the_relaxed_bare_face": "each element's outermost atom lies at a depth of 0.0 Å for S, 0.4 Å for Ba and 2.5 Å for Zr", "hse06_gap_eV": 1.36, "r2scan_rvv10_gap_without_spin_orbit_coupling_eV": 0.9, "spin_orbit_coupling_included": true, "bare_ionisation_energy_eV": 4.93, "bare_electron_affinity_eV": 3.57}, "film": {"formula": "AlTi4N3", "space_group": "P6_3/mmc", "lattice_lengths_A": [2.978, 2.978, 23.392], "face": "(0001)", "cells_in_the_ending": 1, "outer_planes_before_relaxing": "Ti, N at 1.2 Å, Ti at 2.4 Å", "on_the_relaxed_bare_face": "each element's outermost atom lies at a depth of 0.0 Å for Ti, 1.1 Å for N and 9.5 Å for Al", "note": "The lattice lengths are the unstrained crystal's, and the bare levels the strained film's.", "bare_work_function_eV": 4.92}, "fit": "10 cells of AlTi₄N₃(0001) on 3 of Ba₂ZrS₄(001), with [1-100] along [010], in 73.8 Å² and 143 atoms; the film is strained by −0.1% and −3.9% in the plane and +1.4% along its normal", "values": {"electron_barrier_eV": -1.34, "hole_barrier_eV": 2.7, "work_of_separation_J_per_m2": 2.0, "shortest_distance_across_A": 2.39, "interface_dipole_eV": 2.69}, "standard_errors": {"electron_barrier_eV": 1.34, "hole_barrier_eV": 1.34, "interface_dipole_eV": 1.34}, "definitions": {"electron_barrier_eV": "The substrate's conduction edge less the Fermi level.", "hole_barrier_eV": "The Fermi level less the substrate's valence edge.", "work_of_separation_J_per_m2": "The energy to part the interface into two relaxed slabs, with the film still strained.", "shortest_distance_across_A": "The shortest distance between an atom of the substrate and one of the film.", "interface_dipole_eV": "How far joining raises the film's levels against the substrate's, from where a common vacuum level puts them.", "standard_errors": "Rough allowances for tied endings, a field in a slab, charge in r²SCAN's bands or a semimetal's gap on the k-mesh. They aren't statistical, and leave out the method's own error."}, "search": ["the learned potential PET-MAD, with D3's dispersion, relaxed 32 placings of 2 pairs of endings, and has a work of separation of 2.20 J/m² for this one", "Ba₂ZrS₄ ends, before relaxing and in one cell of its face, in S, Ba at 0.3 Å, ZrS₂ at 2.6 Å", "AlTi₄N₃ ends, before relaxing and in one cell of its face, in Ti, N at 1.2 Å, Ti at 2.4 Å"], "other_endings": ["in the same DFT with AlTi₄N₃ ending in Al, Ti at 2.2 Å, which ranks 1.28 J/m² behind: electron barrier −1.03 eV, hole barrier 2.39 eV, dipole +1.51 eV and work of separation 0.78 J/m², with a bare work function of 4.05 eV for AlTi₄N₃ and Al–S nearest across (its joined cell's furthest atom, of S, moved 0.90 Å; less sure, for charge in r²SCAN's own bands, a negative barrier and the start of a reaction or of mixing)"], "bonding": "shortest distance across 2.39 Å (Ti–S, the film's atom first); contacts within 1.17 times their covalent radii and 0.7 Å of both atoms' shortest: Ti–S 12.2 per nm² at 2.39–2.64 Å, Ti–Ba 2.7 per nm² at 3.27 Å", "structure": {"cell_A": [[4.958, 0.0, 0.0], [0.0, 14.875, 0.0], [0.0, 0.0, 46.08]], "symbols": "S Ba Zr S S Ba S S Ba Zr S S Ba S S Ba Zr S S Ba S S Ba Zr S S Ba S S Ba Zr S S Ba S S Ba Zr S S Ba S S Ba Zr S S Ba S S Ba Zr S S Ba S S Ba Zr S S Ba S Al Ti N Ti N Ti N Ti Al Ti N Ti N Ti N Ti Al Ti N Ti N Ti N Ti Al Ti N Ti N Ti N Ti Al Ti N Ti N Ti N Ti Al Ti N Ti N Ti N Ti Al Ti N Ti N Ti N Ti Al Ti N Ti N Ti N Ti Al Ti N Ti N Ti N Ti Al Ti N Ti N Ti N Ti", "substrate_atoms": 63, "positions_from_the_learned_potential_A": [[4.95, 4.95, 6.5], [2.49, 2.48, 6.94], [0.0, 4.96, 9.04], [2.48, 4.96, 9.08], [0.01, 2.48, 9.08], [2.48, 2.48, 11.31], [0.0, 0.0, 11.66], [2.48, 2.48, 14.38], [0.0, 0.0, 14.72], [2.48, 2.48, 16.96], [4.96, 2.48, 16.96], [2.48, 4.96, 16.96], [4.96, 4.96, 19.19], [2.48, 2.48, 19.54], [4.96, 4.96, 22.26], [2.48, 2.48, 22.6], [4.95, 0.01, 24.7], [2.47, 14.84, 25.03], [4.93, 2.48, 24.85], [2.4, 2.49, 26.89], [4.78, 0.76, 28.19], [4.95, 9.91, 6.5], [2.49, 7.44, 6.94], [0.0, 9.91, 9.04], [2.48, 9.91, 9.08], [0.01, 7.44, 9.08], [2.48, 7.44, 11.31], [0.0, 4.96, 11.66], [2.48, 7.44, 14.38], [0.0, 4.96, 14.72], [2.48, 7.44, 16.96], [4.96, 7.44, 16.96], [2.48, 9.92, 16.96], [4.96, 9.92, 19.19], [2.48, 7.44, 19.54], [4.96, 9.92, 22.26], [2.48, 7.44, 22.6], [4.95, 4.95, 24.7], [2.47, 5.0, 25.03], [0.04, 7.43, 25.01], [2.56, 7.59, 26.94], [4.77, 4.24, 28.19], [4.95, 14.87, 6.5], [2.49, 12.39, 6.94], [0.0, 14.87, 9.04], [2.48, 14.87, 9.08], [0.01, 12.39, 9.08], [2.48, 12.4, 11.31], [0.0, 9.92, 11.66], [2.48, 12.4, 14.38], [0.0, 9.92, 14.72], [2.48, 12.4, 16.96], [4.96, 12.4, 16.96], [2.48, 14.88, 16.96], [4.96, 14.88, 19.19], [2.48, 12.4, 19.54], [4.96, 14.88, 22.26], [2.48, 12.4, 22.6], [0.02, 9.91, 24.7], [2.5, 9.92, 24.89], [0.05, 12.4, 25.0], [2.57, 12.24, 26.94], [4.91, 9.93, 28.14], [1.47, 1.0, 39.58], [0.66, 14.39, 37.34], [2.33, 14.39, 36.16], [1.51, 1.01, 34.95], [0.7, 14.4, 33.69], [2.36, 14.41, 32.43], [1.53, 1.0, 31.19], [0.75, 14.37, 29.99], [1.47, 3.98, 39.58], [0.66, 2.49, 37.34], [2.33, 2.49, 36.16], [1.51, 3.98, 34.95], [0.7, 2.49, 33.68], [2.35, 2.49, 32.39], [1.53, 3.98, 31.19], [0.71, 2.5, 29.93], [3.95, 2.49, 39.58], [3.14, 1.01, 37.34], [4.81, 1.01, 36.16], [3.99, 2.49, 34.95], [3.18, 1.01, 33.68], [4.83, 1.0, 32.4], [4.03, 2.49, 31.2], [3.22, 1.0, 30.06], [1.47, 6.95, 39.58], [0.66, 5.47, 37.34], [2.33, 5.47, 36.16], [1.51, 6.96, 34.95], [0.7, 5.47, 33.69], [2.36, 5.45, 32.43], [1.57, 6.97, 31.25], [0.75, 5.49, 30.0], [3.95, 5.46, 39.58], [3.14, 3.98, 37.34], [4.81, 3.98, 36.16], [3.99, 5.47, 34.95], [3.18, 3.98, 33.69], [4.83, 3.98, 32.4], [4.03, 5.49, 31.21], [3.22, 3.99, 30.06], [1.47, 9.93, 39.58], [0.66, 8.44, 37.34], [2.33, 8.44, 36.16], [1.51, 9.93, 34.95], [0.7, 8.45, 33.69], [2.35, 8.47, 32.42], [1.53, 9.93, 31.17], [0.7, 8.43, 30.0], [3.95, 8.44, 39.58], [3.14, 6.96, 37.34], [4.81, 6.96, 36.16], [3.99, 8.44, 34.95], [3.18, 6.96, 33.69], [4.85, 6.96, 32.42], [4.01, 8.43, 31.21], [3.19, 6.94, 30.13], [1.47, 12.9, 39.58], [0.66, 11.42, 37.34], [2.33, 11.42, 36.16], [1.51, 12.91, 34.95], [0.7, 11.41, 33.69], [2.35, 11.39, 32.42], [1.57, 12.89, 31.24], [0.7, 11.42, 30.0], [3.95, 11.42, 39.58], [3.14, 9.93, 37.34], [4.81, 9.93, 36.16], [3.99, 11.42, 34.95], [3.18, 9.93, 33.69], [4.83, 9.93, 32.4], [4.01, 11.43, 31.21], [3.21, 9.93, 30.01], [3.95, 14.39, 39.58], [3.14, 12.91, 37.34], [4.81, 12.91, 36.16], [3.99, 14.4, 34.95], [3.18, 12.91, 33.68], [4.85, 12.91, 32.42], [4.03, 14.37, 31.21], [3.19, 12.91, 30.12]], "relaxed_positions_A": [[4.95, 4.95, 6.5], [2.49, 2.48, 6.94], [0.0, 4.96, 9.04], [2.48, 4.96, 9.08], [0.01, 2.48, 9.08], [2.48, 2.48, 11.31], [0.0, 0.0, 11.66], [2.48, 2.48, 14.38], [0.0, 0.0, 14.72], [2.48, 2.48, 16.96], [4.96, 2.48, 16.96], [2.48, 4.96, 16.96], [4.96, 4.96, 19.19], [2.48, 2.48, 19.54], [4.96, 4.96, 22.26], [2.48, 2.48, 22.6], [4.97, 0.01, 24.68], [2.49, 14.83, 25.0], [4.95, 2.48, 24.8], [2.43, 2.48, 26.86], [4.83, 0.75, 28.15], [4.95, 9.91, 6.5], [2.49, 7.44, 6.94], [0.0, 9.91, 9.04], [2.48, 9.91, 9.08], [0.01, 7.44, 9.08], [2.48, 7.44, 11.31], [0.0, 4.96, 11.66], [2.48, 7.44, 14.38], [0.0, 4.96, 14.72], [2.48, 7.44, 16.96], [4.96, 7.44, 16.96], [2.48, 9.92, 16.96], [4.96, 9.92, 19.19], [2.48, 7.44, 19.54], [4.96, 9.92, 22.26], [2.48, 7.44, 22.6], [4.97, 4.95, 24.68], [2.49, 5.01, 25.0], [0.05, 7.44, 25.01], [2.57, 7.56, 26.96], [4.83, 4.23, 28.15], [4.95, 14.87, 6.5], [2.49, 12.39, 6.94], [0.0, 14.87, 9.04], [2.48, 14.87, 9.08], [0.01, 12.39, 9.08], [2.48, 12.4, 11.31], [0.0, 9.92, 11.66], [2.48, 12.4, 14.38], [0.0, 9.92, 14.72], [2.48, 12.4, 16.96], [4.96, 12.4, 16.96], [2.48, 14.88, 16.96], [4.96, 14.88, 19.19], [2.48, 12.4, 19.54], [4.96, 14.88, 22.26], [2.48, 12.4, 22.6], [0.02, 9.92, 24.71], [2.5, 9.92, 24.87], [0.05, 12.4, 25.0], [2.57, 12.27, 26.96], [4.95, 9.93, 28.08], [1.46, 1.0, 39.57], [0.65, 14.39, 37.33], [2.32, 14.39, 36.15], [1.5, 1.0, 34.94], [0.68, 14.4, 33.68], [2.34, 14.4, 32.41], [1.51, 0.99, 31.15], [0.72, 14.37, 30.0], [1.46, 3.97, 39.57], [0.65, 2.49, 37.33], [2.32, 2.49, 36.15], [1.5, 3.98, 34.94], [0.68, 2.49, 33.67], [2.34, 2.49, 32.37], [1.51, 3.99, 31.15], [0.69, 2.49, 29.95], [3.94, 2.49, 39.57], [3.13, 1.0, 37.33], [4.8, 1.0, 36.15], [3.98, 2.49, 34.94], [3.16, 1.01, 33.68], [4.82, 1.0, 32.39], [4.0, 2.49, 31.14], [3.2, 0.99, 30.03], [1.46, 6.95, 39.57], [0.65, 5.46, 37.33], [2.32, 5.47, 36.15], [1.5, 6.95, 34.94], [0.68, 5.46, 33.68], [2.34, 5.45, 32.41], [1.53, 6.97, 31.22], [0.72, 5.49, 30.0], [3.94, 5.46, 39.57], [3.13, 3.98, 37.33], [4.8, 3.98, 36.15], [3.98, 5.47, 34.94], [3.16, 3.97, 33.68], [4.82, 3.98, 32.39], [4.01, 5.46, 31.17], [3.2, 4.0, 30.03], [1.46, 9.92, 39.57], [0.65, 8.44, 37.33], [2.32, 8.44, 36.15], [1.5, 9.93, 34.94], [0.68, 8.45, 33.68], [2.33, 8.47, 32.41], [1.52, 9.93, 31.14], [0.7, 8.44, 30.01], [3.94, 8.44, 39.57], [3.13, 6.95, 37.33], [4.8, 6.95, 36.15], [3.98, 8.44, 34.94], [3.16, 6.95, 33.68], [4.82, 6.95, 32.41], [4.0, 8.45, 31.18], [3.16, 6.96, 30.12], [1.46, 12.9, 39.57], [0.65, 11.41, 37.33], [2.32, 11.42, 36.15], [1.5, 12.9, 34.94], [0.68, 11.41, 33.68], [2.33, 11.39, 32.41], [1.53, 12.89, 31.22], [0.7, 11.42, 30.01], [3.94, 11.41, 39.57], [3.13, 9.93, 37.33], [4.8, 9.93, 36.15], [3.98, 11.42, 34.94], [3.16, 9.93, 33.69], [4.82, 9.93, 32.41], [4.0, 11.4, 31.18], [3.21, 9.93, 30.0], [3.94, 14.39, 39.57], [3.13, 12.9, 37.33], [4.8, 12.9, 36.15], [3.98, 14.39, 34.94], [3.16, 12.91, 33.68], [4.82, 12.91, 32.41], [4.01, 14.39, 31.17], [3.16, 12.9, 30.12]], "largest_force_eV_per_A": 0.079}, "notes_on_the_results": {"warnings": ["The Fermi level has reached r²SCAN's own conduction band, whose carriers hold it back, so the barriers are less sure. The edges are read just behind the relaxed atoms.", "A negative barrier's size isn't reliable, since the edges were corrected after the charge had settled, and the k-mesh misses the band's extremum. It means that there is little or no barrier, and that the other is about the gap.", "The crystals have begun to react or mix, and the values include that. These atoms have lost at least half of their shortest bonds to their own crystal, and are bonded to the other: 3 S of Ba₂ZrS₄ (from Zr to Ti)."]}, "run_times": ["structure search with the learned potential PET-MAD and D3 (143 atoms): 144 s on 16 vCPUs (AMD EPYC).", "r²SCAN+rVV10 potentials and edges of a bulk crystal in our DFT code (7 atoms): 7 s on 16 vCPUs (AMD EPYC).", "HSE06 band edges of a bulk crystal in our DFT code (7 atoms): 10 s on 16 vCPUs (AMD EPYC).", "r²SCAN+rVV10 relaxation of a slab in our DFT code, 5 runs (63 to 143 atoms): 27 to 702 s each on 16 vCPUs (AMD EPYC, Intel Xeon).", "r²SCAN+rVV10 single point of a slab in our DFT code, 5 runs (63 to 143 atoms): 32 to 376 s each on 16 vCPUs (AMD EPYC, Intel Xeon)."]}